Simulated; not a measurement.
{"material": "Pm-3m FeCo(110) on Pmc2₁ ScAlN₂(110) [wurtzite (10-10)]", "family": "metals on semiconductors and insulators", "design": {"substrate": "ScAlN2", "film": "FeCo", "fit": 1}, "method": "One abrupt interface between two stoichiometric slabs in vacuum, at 0 K, with the film strained to the substrate. Indices are on the axes of each space group's standard setting. Each crystal was relaxed beforehand in r²SCAN+rVV10 in VASP. The learned potential PET-MAD ranked its faces and endings, and with D3 chose the arrangement, and but for magnetic metals and some other magnets set the film's thinning and inner displacements and each slab's far face, which DFT holds as they are. r²SCAN+rVV10 in our DFT code (PAW, 480 eV, dipole correction) relaxed up to 6 Å on each side of the interface, and the same atoms of each slab alone, for up to three pairs of endings. The values are those of the pair with the highest work of separation less the cost of its two cuts, which is the potential's less what the bare slabs gain in DFT. Band edges are those of the unstrained bulk crystals in HSE06, plus any spin–orbit shift from r²SCAN in VASP, lined up by the atoms' potentials in each slab's middle, and followed to the interface along any field there.", "check_against_measurements": {"summary": "The barriers were compared with published measurements on 249 pairs, whatever face was measured and with a pair's two barriers related by its measured gap, and were 0.45 eV off for electrons and 0.53 for holes (root mean square), with the largest misses on wide gaps. Their differences between two substrates under one metal beat predicting none, though for electrons only narrowly without the gaps of over 5 eV, but those between two metals on one substrate didn't: they were 0.44 eV off against 0.38, though 70% of those measured at 0.2 eV or more had the right sign. The works were compared with those of 62 pairs, mostly from liquid drops on ceramics or glass and then raised by 28% (the median by which the solid metals' calculated surface energies exceed their liquids' measured surface tensions), and were 0.76 J/m² too high on average, most of all on nitrides, SiC and diamond, and their differences were worse than predicting none (1.04 against 0.54 J/m²). The dipole is unchecked. Where two metals' barriers were calculated to differ by 0.65 eV or more, the measured difference was typically a third of that, so a ranking of metals is the calculation's, and may not hold in real contacts. The 25 electron barriers that were calculated at 0.6 eV or less, with 1.5 eV or more for holes, were 0.5 eV too low on average. About a fifth of the library was added after this comparison: most of its magnets, ordered alloys and semimetals, every crystal of over 24 atoms, and those with Pr, Nd or a noble gas. Eleven electron barriers with those metals, seven of them Cr's, were then 0.77 eV off, or 0.43 without Cr on BN, which was 2.2 eV too low. Three more were stopped unfinished.", "properties": {"electron barrier": {"bar": "missed, with an error in a change of substrate of 0.63 eV, against a bar of 0.40 and 1.31 for predicting no change", "least_change_taken_as_resolved": "0.65 eV"}, "hole barrier": {"bar": "missed, with an error in a change of substrate of 0.80 eV, against a bar of 0.40 and 1.71 for predicting no change", "least_change_taken_as_resolved": "0.8 eV"}}, "failed": {"a barrier's change between two metals on one substrate": "an error of 0.44 eV, against a bar of 0.40 and 0.38 for predicting no change", "work of separation": "an error in a change of 1.04 J/m², against a bar of 0.45 and 0.54 for predicting no change"}}, "known_limit": "Against measurements of liquid metals on crystals with a gap, this method's works of separation did worse than predicting no change. They are those of ideal, clean faces, and can be many times the measured ones, above all on diamond, SiC and nitrides.", "warnings": ["ScAlN₂ is a small ordered cell, which stands for a crystal whose mixed atoms are usually disordered. Its gap and band edges may differ from a random one's by a few tenths of an eV.", "Nothing tests how far the two crystals would react in time, or whether this interface could be grown. Other faces, endings or oxygen contents can give very different values."], "substrate": {"formula": "ScAlN2", "space_group": "Pmc2_1", "lattice_lengths_A": [3.322, 5.916, 4.934], "face": "(110)", "cells_in_the_ending": 1, "outer_planes_before_relaxing": "ScAlN₂, ScAlN₂ at 1.0 Å, ScAlN₂ at 3.0 Å", "on_the_relaxed_bare_face": "each element's outermost atom lies at a depth of 0.0 Å for Sc, 0.1 Å for N and 0.5 Å for Al", "hse06_gap_eV": 4.21, "r2scan_rvv10_gap_without_spin_orbit_coupling_eV": 3.37, "spin_orbit_coupling_included": false, "bare_ionisation_energy_eV": 5.17, "bare_electron_affinity_eV": 0.96}, "film": {"formula": "FeCo", "space_group": "Pm-3m", "lattice_lengths_A": [2.828, 2.828, 2.828], "face": "(110)", "cells_in_the_ending": 1, "outer_planes_before_relaxing": "FeCo, FeCo at 2.0 Å", "on_the_relaxed_bare_face": "each element's outermost atom lies at a depth of 0.0 Å for Fe and 0.1 Å for Co", "note": "The lattice lengths are the unstrained crystal's, and the bare levels the strained film's.", "bare_work_function_eV": 5.05}, "fit": "3 cells of FeCo(110) on 1 of ScAlN₂(110), with [1-11] along [001], in 33.5 Å² and 92 atoms; the film is strained by +0.7% and −2.1% in the plane and +0.7% along its normal", "values": {"electron_barrier_eV": 1.86, "hole_barrier_eV": 2.35, "work_of_separation_J_per_m2": 2.42, "shortest_distance_across_A": 2.0, "interface_dipole_eV": 2.23}, "standard_errors": {}, "definitions": {"electron_barrier_eV": "The substrate's conduction edge less the Fermi level.", "hole_barrier_eV": "The Fermi level less the substrate's valence edge.", "work_of_separation_J_per_m2": "The energy to part the interface into two relaxed slabs, with the film still strained.", "shortest_distance_across_A": "The shortest distance between an atom of the substrate and one of the film.", "interface_dipole_eV": "How far joining raises the film's levels against the substrate's, from where a common vacuum level puts them."}, "search": ["the learned potential PET-MAD, with D3's dispersion, relaxed 32 placings, and has a work of separation of 2.49 J/m² for this one", "ScAlN₂ ends, before relaxing and in one cell of its face, in ScAlN₂, ScAlN₂ at 1.0 Å, ScAlN₂ at 3.0 Å", "FeCo ends, before relaxing and in one cell of its face, in FeCo, FeCo at 2.0 Å", "ScAlN₂'s indices are on its ordered cell's axes, and its (110) is the (10-10) face of its parent wurtzite", "the potential has no spin, and was given Cr in place of Fe and Ni in place of Co", "in the search, ferromagnetic FeCo kept its bulk's structure throughout"], "other_endings": [], "bonding": "shortest distance across 2.00 Å (Fe–N, the film's atom first); contacts within 1.17 times their covalent radii and 0.7 Å of both atoms' shortest: Fe–N 6.0 per nm² at 2.00–2.32 Å, Co–N 3.0 per nm² at 2.18 Å, Co–Sc 3.0 per nm² at 2.40 Å, Fe–Al 6.0 per nm² at 2.48–2.80 Å, Co–Al 3.0 per nm² at 2.75 Å, Fe–Sc 3.0 per nm² at 3.03 Å", "structure": {"cell_A": [[4.934, 0.0, 0.0], [0.0, 6.784, 0.0], [0.0, 0.0, 44.8]], "symbols": "N Sc Al N N Al Sc N N Sc Al N N Al Sc N N Sc Al N N Al Sc N N Sc Al N N Al Sc N N Sc Al N N Al Sc N N Sc Al N N Al Sc N N Sc Al N N Al Sc N Fe Co Fe Co Fe Co Fe Co Fe Co Fe Co Fe Co Fe Co Fe Co Fe Co Fe Co Fe Co Fe Co Fe Co Fe Co Fe Co Fe Co Fe Co", "substrate_atoms": 56, "positions_from_the_learned_potential_A": [[4.5, 4.73, 7.36], [2.52, 4.68, 7.2], [2.67, 1.22, 7.69], [4.4, 1.12, 7.32], [1.93, 6.41, 8.14], [0.04, 6.36, 8.17], [4.92, 2.88, 8.19], [2.16, 2.9, 8.3], [4.61, 6.38, 10.13], [2.46, 6.29, 10.16], [2.57, 2.87, 10.22], [4.44, 2.75, 10.22], [1.97, 1.3, 11.03], [0.08, 1.21, 11.1], [4.92, 4.52, 11.14], [2.16, 4.48, 11.18], [4.63, 1.23, 13.0], [2.46, 1.18, 13.02], [2.56, 4.5, 13.07], [4.44, 4.39, 13.13], [1.97, 2.95, 13.94], [0.09, 2.85, 13.99], [4.93, 6.16, 14.04], [2.16, 6.12, 14.06], [4.63, 2.85, 15.9], [2.46, 2.81, 15.92], [2.56, 6.12, 15.97], [4.44, 6.02, 16.02], [1.97, 4.58, 16.83], [0.09, 4.47, 16.89], [4.93, 1.0, 16.94], [2.16, 0.96, 16.96], [4.63, 4.48, 18.79], [2.46, 4.44, 18.82], [2.56, 0.96, 18.86], [4.44, 0.86, 18.92], [1.97, 6.2, 19.73], [0.09, 6.1, 19.79], [4.93, 2.63, 19.83], [2.16, 2.59, 19.86], [4.63, 6.07, 21.7], [2.44, 6.05, 21.73], [2.54, 2.59, 21.74], [4.42, 2.54, 21.79], [1.97, 1.05, 22.62], [0.1, 0.96, 22.56], [4.91, 4.24, 22.75], [2.13, 4.17, 22.85], [4.58, 1.06, 24.38], [2.47, 1.07, 24.64], [2.53, 4.28, 24.75], [4.39, 4.15, 24.83], [1.88, 2.76, 25.86], [0.0, 2.52, 25.43], [0.04, 6.07, 25.35], [2.27, 5.99, 25.51], [2.73, 2.96, 37.6], [1.91, 0.7, 37.6], [1.09, 1.83, 35.58], [3.55, 1.83, 35.58], [2.73, 2.96, 33.57], [1.91, 0.7, 33.57], [1.09, 1.83, 31.55], [3.55, 1.83, 31.55], [2.73, 2.96, 29.54], [1.91, 0.7, 29.54], [1.09, 1.83, 27.52], [3.55, 1.83, 27.52], [4.37, 0.7, 37.6], [3.55, 5.22, 37.6], [2.73, 6.35, 35.58], [0.26, 6.35, 35.58], [4.37, 0.7, 33.57], [3.55, 5.22, 33.57], [2.73, 6.35, 31.55], [0.26, 6.35, 31.55], [4.37, 0.7, 29.54], [3.55, 5.22, 29.54], [2.73, 6.35, 27.52], [0.26, 6.35, 27.52], [1.09, 5.22, 37.6], [0.26, 2.96, 37.6], [4.37, 4.09, 35.58], [1.91, 4.09, 35.58], [1.09, 5.22, 33.57], [0.26, 2.96, 33.57], [4.37, 4.09, 31.55], [1.91, 4.09, 31.55], [1.09, 5.22, 29.54], [0.26, 2.96, 29.54], [4.37, 4.09, 27.52], [1.91, 4.09, 27.52]], "relaxed_positions_A": [[4.5, 4.73, 7.36], [2.52, 4.68, 7.2], [2.67, 1.22, 7.69], [4.4, 1.12, 7.32], [1.93, 6.41, 8.14], [0.04, 6.36, 8.17], [4.92, 2.88, 8.19], [2.16, 2.9, 8.3], [4.61, 6.38, 10.13], [2.46, 6.29, 10.16], [2.57, 2.87, 10.22], [4.44, 2.75, 10.22], [1.97, 1.3, 11.03], [0.08, 1.21, 11.1], [4.92, 4.52, 11.14], [2.16, 4.48, 11.18], [4.63, 1.23, 13.0], [2.46, 1.18, 13.02], [2.56, 4.5, 13.07], [4.44, 4.39, 13.13], [1.97, 2.95, 13.94], [0.09, 2.85, 13.99], [4.93, 6.16, 14.04], [2.16, 6.12, 14.06], [4.63, 2.85, 15.9], [2.46, 2.81, 15.92], [2.56, 6.12, 15.97], [4.44, 6.02, 16.02], [1.97, 4.58, 16.83], [0.09, 4.47, 16.89], [4.93, 1.0, 16.94], [2.16, 0.96, 16.96], [4.63, 4.48, 18.79], [2.46, 4.44, 18.82], [2.56, 0.96, 18.86], [4.44, 0.86, 18.92], [1.97, 6.2, 19.73], [0.09, 6.1, 19.79], [4.93, 2.63, 19.83], [2.16, 2.59, 19.86], [4.62, 6.08, 21.69], [2.44, 6.05, 21.74], [2.55, 2.59, 21.75], [4.43, 2.52, 21.79], [1.98, 1.05, 22.62], [0.1, 0.95, 22.61], [4.91, 4.25, 22.75], [2.13, 4.16, 22.8], [4.61, 1.04, 24.44], [2.44, 1.05, 24.65], [2.52, 4.25, 24.72], [4.4, 4.16, 24.75], [1.9, 2.76, 25.87], [0.02, 2.57, 25.48], [-0.01, 6.04, 25.51], [2.16, 5.95, 25.4], [2.49, 2.91, 37.69], [1.67, 0.64, 37.69], [0.84, 1.77, 35.68], [3.31, 1.77, 35.68], [2.49, 2.91, 33.66], [1.67, 0.64, 33.66], [0.85, 1.77, 31.65], [3.31, 1.78, 31.67], [2.5, 2.9, 29.62], [1.68, 0.64, 29.64], [0.86, 1.73, 27.66], [3.33, 1.82, 27.57], [4.13, 0.64, 37.69], [3.31, 5.17, 37.69], [2.49, 6.3, 35.68], [0.02, 6.3, 35.68], [4.13, 0.64, 33.66], [3.31, 5.17, 33.66], [2.49, 6.3, 31.66], [0.02, 6.3, 31.66], [4.09, 0.67, 29.67], [3.29, 5.17, 29.65], [2.43, 6.22, 27.35], [-0.02, 6.32, 27.89], [0.84, 5.17, 37.69], [0.02, 2.91, 37.69], [4.13, 4.04, 35.68], [1.67, 4.04, 35.68], [0.84, 5.17, 33.66], [0.02, 2.91, 33.66], [4.13, 4.04, 31.65], [1.67, 4.03, 31.66], [0.88, 5.15, 29.67], [0.03, 2.9, 29.65], [4.15, 4.08, 27.69], [1.69, 3.97, 27.66]], "largest_force_eV_per_A": 0.064}, "run_times": ["structure search with the learned potential PET-MAD and D3 (92 atoms): 149 s on 16 vCPUs (AMD EPYC).", "r²SCAN+rVV10 potentials and edges of a bulk crystal in our DFT code (8 atoms): 4 s on 16 vCPUs (AMD EPYC).", "HSE06 band edges of a bulk crystal in our DFT code (8 atoms): 5 s on 16 vCPUs (AMD EPYC).", "r²SCAN+rVV10 relaxation of a slab in our DFT code, 3 runs (36 to 92 atoms): 52 to 2,746 s each on 16 vCPUs (AMD EPYC, Intel Xeon).", "r²SCAN+rVV10 single point of a slab in our DFT code (92 atoms): 303 s on 60 vCPUs (Intel Xeon).", "r²SCAN+rVV10 single point of a slab in our DFT code, 2 runs (36 to 56 atoms): 52 to 260 s each on 16 vCPUs (Intel Xeon)."]}